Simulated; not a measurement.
{"reaction": "TiF4 + (CH3)3CNH2 → Ti((CH3)3CNH)F3 + HF", "what": "Protolysis in the gas: the (CH3)3CNH of (CH3)3CNH2 takes the place of F on Ti, and that leaves with its H.", "about": "One reaction of two uncharged molecules in the gas. The first is a precursor for atomic layer or chemical vapour deposition, a fragment of one or the product of its earlier exchanges, and the other a co-reactant, etchant, by-product or radical that it may meet. Such reactions run where doses overlap, and are only analogues of those on a surface. The reaction was listed by rule, so the same pair may react faster in another way, and its molecules may never have been made. Each is taken as a monomer, though some, such as BH3 and many of Al's, dimerise. Formulas show which atoms are joined, and no multiple bonds.", "method": {"program": "PySCF 2.15.1, in Gaussian basis sets with density fitting. Elements beyond Kr have scalar-relativistic core potentials, and lighter ones no relativity.", "search": "The learned potential OrbMol-v2 searched each molecule's shapes, conformers and spins. It sought the path from random guesses with the bonds half made, and by drawing the free molecules together, and followed each saddle down on both sides. Isomers of one complex are taken to interconvert freely.", "structures": "The lowest few forms of each molecule and the lowest path's saddles were relaxed in ωB97X-D3(BJ), in def2-TZVP with def2-SVP on C and H. So were that path's intermediates, and the reactants' complex and the deepest one where the potential binds them by over 34 kJ/mol, in one whole spin. That functional also gave the harmonic vibrations (by finite differences), the dipoles, the Mayer bond orders and the Hirshfeld charges, whose free atoms are spherical, spin-restricted Hartree–Fock ones.", "energies": "Single points on those structures in def2-TZVPD, with no counterpoise correction. ωB97M-V is the main method, and each molecule has the spin that is lowest in it. Open shells are unrestricted, and so is a singlet saddle, pair's complex or molecule with a partly filled d shell, where ωB97X-D3(BJ) finds that lower. Those states were tested for stability only in that functional, from which the others start. The d⁰ molecules of Cr, Ru and Os were tested too, unless a doubt says otherwise, but are taken as open shells only where all four functionals prefer that by 8 kJ/mol or more, since exact exchange favours it. Other singlet molecules are restricted and untested. r²SCAN has no exact exchange, and usually puts barriers too low. Spin–orbit coupling is left out, but for the levels of free O, OH and halogen atoms, which are from separate first-order PBE0 runs in our DFT code.", "CCSD(T)": "On restricted Hartree–Fock orbitals with a frozen core, in def2-TZVPP, plus MP2's change on going to def2-QZVPP. It isn't extrapolated to a complete basis. Transition metals' outer s and p shells, and the d shells of Ga to Br and In to I, are correlated in these valence bases with no counterpoise correction, which overbinds their saddles and complexes (by up to 26 kJ/mol, or 39%, in a few tests in MP2).", "thermal_terms": "Ideal gases at 1 bar, of rigid rotors with unscaled harmonic vibrations, each in one conformer. The entropy of modes under about 100 cm⁻¹ is damped by Grimme's formula. All the methods share these terms.", "rates": "Transition-state theory from the free reactants over each saddle, with Eckart's tunnelling. That is in series with their meeting, as hard spheres 5 Å across, and with the products' parting, by detailed balance with such a meeting (or for a single product, with its falling apart at kT/h). They're forward rates, in the limit of high pressure, with any complex in a steady state. An error of 10 kJ/mol changes one eightfold at 300 °C. The shared entropies' error can be tenfold too, and isn't in the spread."}, "known_errors": ["Against measurements on small molecules, ωB97M-V missed three of our five marks. Its reaction enthalpies are off by 7 kJ/mol on average (8%) in 27 cases with no transition metal, which passed, and by 20 (24%) in 14 with one, which missed. Its 16 rates of abstraction are off threefold on average, which passed. Its 12 other rates are off twentyfold, and their changes between like cases by 106%, which missed. The worst are its only two of transition metals: Ti(NMe2)4 with NH3 is ten million times too slow, for no known reason, and Fe(CO)4 with H2, which changes spin, 20,000 times too fast. Its 20 activation energies are off by 7 kJ/mol (42%), which missed. In that order CCSD(T), which lacks that Ti case, is off by 6%, 16%, elevenfold, eightfold and 21%. Four more cases have no calculated rate. Nearly all the rates are of silanes and germanes, and none is of Mo, W, Ru, Rh or Ir, nor of an exchange between centres, a silylation, an addition to an oxo or a transfer of O.", "In 47 random cases with a rate, most of them small, a separate search from other random starts gave one over ten times higher in 1 (2%), by 300,000 times, and over ten times lower in 2.", "DFT refines only the potential's lowest saddle for a stage, unless that fails. "], "molecules": {"TiF4": {"spin": "singlet", "reacting_bonds": ["Ti–F 1.74 Å, order 0.98"], "dipole_D": 0.0, "symmetry_number": 12}, "(CH3)3CNH2": {"spin": "singlet", "reacting_bonds": ["H–N 1.02 Å, order 0.99"], "dipole_D": 1.29, "symmetry_number": 1}, "Ti((CH3)3CNH)F3": {"spin": "singlet", "reacting_bonds": ["Ti–N 1.84 Å, order 1.15"], "dipole_D": 3.75, "symmetry_number": 1}, "HF": {"spin": "singlet", "reacting_bonds": ["H–F 0.93 Å, order 0.97"], "dipole_D": 1.9, "symmetry_number": 1}}, "reaction_enthalpy_at_298_K_kJ_mol": {"ωB97M-V": 75.4, "PW6B95-D3(BJ)": 70.6, "PBE0-D3(BJ)": 70.8, "r²SCAN-D4": 80.5, "CCSD(T)": 60.2, "range": "20.3 kJ/mol, 28% of their mean size", "signs": "agree"}, "of_which_zero_point_kJ_mol": -9.6, "reaction_entropy_at_298_K_J_mol_K": -11.6, "ωB97M-V_reaction_free_energy_at_1_bar_kJ_mol": {"100 °C": 80.4, "200 °C": 82.3, "300 °C": 84.0, "400 °C": 85.7}, "paths": [{"whole_spin": "singlet", "tries": 160, "path": "The lowest found. A lower one may exist.", "stages": [{"imaginary_mode_cm-1": "107i", "enthalpy_over_the_free_reactants_at_298_K_kJ_mol": {"ωB97M-V": 61.5, "PW6B95-D3(BJ)": 60.1, "PBE0-D3(BJ)": 55.6, "r²SCAN-D4": 54.7, "range": "6.8 kJ/mol, 12% of their mean size", "signs": "agree"}, "of_which_zero_point_kJ_mol": -2.2, "entropy_at_298_K_J_mol_K": -161.7, "parting": ["Ti–F 2.41 Å, order 0.30", "H–N 1.55 Å, order 0.18"], "forming": ["Ti–N 1.94 Å, order 0.93", "H–F 1.01 Å, order 0.74"], "charge_on_the_first_reactants_atoms_e": -0.19, "structure_Å": "Ti 0.00 0.00 0.00; F 0.29 -1.70 0.27; F 0.39 -0.53 -2.32; F 1.38 1.04 -0.27; F -0.57 0.56 1.57; C -2.96 1.55 -2.64; H -3.51 2.50 -2.79; H -2.21 1.46 -3.44; H -3.68 0.72 -2.73; C -2.29 1.54 -1.26; C -1.24 2.65 -1.17; H -1.71 3.63 -1.36; H -0.79 2.71 -0.16; H -0.44 2.51 -1.91; C -3.33 1.69 -0.15; H -3.86 2.65 -0.24; H -2.85 1.64 0.84; H -4.08 0.89 -0.20; N -1.58 0.24 -1.10; H -0.55 -0.21 -2.16; H -2.25 -0.52 -1.00"}], "lowest_complexes_found": [{"what": "the reactants' complex", "enthalpy_over_the_free_reactants_at_298_K_kJ_mol": {"ωB97M-V": -82.9, "PW6B95-D3(BJ)": -82.7, "PBE0-D3(BJ)": -81.0, "r²SCAN-D4": -83.4, "range": "2.4 kJ/mol, 3% of their mean size", "signs": "agree"}, "entropy_at_298_K_J_mol_K": -157.1, "parting": ["Ti–F 1.77 Å, order 0.92", "H–N 1.02 Å, order 0.96"], "forming": ["Ti–N 2.31 Å, order 0.39", "H–F 2.47 Å, order 0.00"], "charge_on_the_first_reactants_atoms_e": -0.27}]}], "rates": {"°C": [100, 200, 300, 400], "log10_rate_constant_cm3_per_molecule_and_s": {"ωB97M-V": [-23.6, -21.7, -20.4, -19.5], "PW6B95-D3(BJ)": [-23.4, -21.5, -20.3, -19.4], "PBE0-D3(BJ)": [-22.7, -21.0, -19.9, -19.0], "r²SCAN-D4": [-22.6, -20.9, -19.8, -19.0], "range": [1.0, 0.8, 0.6, 0.5]}, "ωB97M-V_log10_chance_per_collision": [-14.1, -12.2, -11.0, -10.1], "ωB97M-V_limited_at_300_°C_by": "a saddle", "ωB97M-V_tunnelling_factor_at_the_highest_saddle": [1.0, 1.0, 1.0, 1.0]}, "run_times": ["search over shapes, conformers and spins, with the learned potential OrbMol-v2, 4 runs (2 to 19 atoms): 12 to 61 s each on 4 vCPUs (AMD EPYC).", "ωB97X-D3(BJ) relaxations and vibrations, and single points in four functionals, in PySCF, 2 runs (5 to 19 atoms): 105 to 984 s each on 8 vCPUs (AMD EPYC).", "ωB97X-D3(BJ) relaxations and vibrations, and single points in four functionals, in PySCF, 2 runs (2 to 16 atoms): 10 to 340 s each on 4 vCPUs (AMD EPYC).", "search for a reaction's path, with the learned potential OrbMol-v2, 2 runs (21 atoms): 501 to 513 s each on 16 vCPUs (Intel Xeon).", "ωB97X-D3(BJ) saddle search and vibrations, and single points in four functionals, in PySCF (21 atoms): 1,296 s on 16 vCPUs (AMD EPYC).", "ωB97X-D3(BJ) relaxation of a complex, its vibrations, and single points in four functionals, in PySCF (21 atoms): 1,336 s on 16 vCPUs (AMD EPYC).", "CCSD(T) in a triple-zeta basis, and MP2 in that and a quadruple-zeta one, in PySCF (5 atoms): 162 s on 8 vCPUs (AMD EPYC).", "CCSD(T) in a triple-zeta basis, and MP2 in that and a quadruple-zeta one, in PySCF (16 atoms): 439 s on 16 vCPUs (AMD EPYC).", "CCSD(T) in a triple-zeta basis, and MP2 in that and a quadruple-zeta one, in PySCF (19 atoms): 4,964 s on 32 vCPUs (AMD EPYC).", "CCSD(T) in a triple-zeta basis, and MP2 in that and a quadruple-zeta one, in PySCF (2 atoms): 4 s on 4 vCPUs (AMD EPYC)."]}